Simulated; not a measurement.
{"formula": "YNb6Cl18", "space_group": "R-3", "property": "orbital make-up of the electronic states", "method": {"name": "r²SCAN+rVV10, with Löwdin's projections of the states", "program": "our DFT code", "known_error": "In our tests on 61 crystals, our DFT code and VASP agreed within 0.05 eV on a centre and 1 point on a share nine times in ten, but another choice of orbitals often changes a share by 10 to 60% of itself, and typically moves a centre by 0.1 eV, or by 0.3 for an early metal's d and 0.7 for a metal's p."}, "notes": ["Our DFT code projects the states on free atoms' orbitals, made orthogonal by Löwdin's method, and our own script averages over energy, so counts and shares are approximate.", "A shell's centre is the mean energy of the middle 80% of its filled states, over all its element's atoms, and its marks are the means around their 10% and 90% points. Its count includes its share of the bonds, so a formally empty shell has one too.", "Energies are from the valence-band top, and states are counted down to −17 eV. A shell may have gaps between its marks, so its centre is a mean and needn't be a level. Weight in a distant band can pull a mark far out, and the centre too.", "The shares of the highest filled and the lowest empty state are means over any states that are degenerate with them. Those within 0.3 eV can differ, since a flatter band nearby can outweigh that state.", "The rest of the states lies in shells that aren't named, such as most elements' outer s, or in no orbital, as between the atoms. Most metals' empty p shells aren't projected on, so their neighbours' counts and shares take in part of that weight.", "The d shell of Y is wide enough to take in part of the neighbours' states, so its weight in the filled states can be too high.", "The remaining notes are on the crystal's structure and ground state.", "r²SCAN+rVV10 can choose the wrong magnetic order, or give one to a crystal that really has none."], "caution": "The crystal's structure or ground state is in some doubt; see the notes after the results.", "values": {"filled_shells": {"Y 4d": {"electrons_per_atom": 1.6, "centre_eV": null, "lower_mark_eV": null, "upper_mark_eV": -2.9}, "Nb 4d": {"electrons_per_atom": 3.8, "centre_eV": -3.32, "lower_mark_eV": null, "upper_mark_eV": -1.1}, "Cl 3p": {"electrons_per_atom": 5.3, "centre_eV": -4.33, "lower_mark_eV": -6.0, "upper_mark_eV": -2.8}}, "shares_within_0.3_eV_of_the_valence_band_top_percent": {"Nb 4d": 59, "Cl 3p": 36, "the rest": 5}, "shares_within_0.3_eV_of_the_conduction_band_bottom_percent": {"Nb 4d": 61, "Cl 3p": 34, "the rest": 5}, "shares_of_the_highest_filled_state_percent": {"Nb 4d": 59, "Cl 3p": 36, "the rest": 5}, "shares_of_the_lowest_empty_state_percent": {"Nb 4d": 61, "Cl 3p": 34, "the rest": 5}}, "structure": {"cell": {"a": 9.245, "c": 25.33}, "sites": [["Y", "3a", 0, 0, 0], ["Nb", "18f", 0.0403, 0.2009, 0.5476], ["Cl", "18f", 0.0352, 0.2498, 0.9402], ["Cl", "18f", 0.0464, 0.2327, 0.3898], ["Cl", "18f", 0.056, 0.2469, 0.1673]], "relaxed_in": "r²SCAN+rVV10", "starting_structure": "a guess, made by putting other elements into another crystal's structure, and relaxing or resizing it with learned potentials"}, "ground_state": {"method": "r²SCAN+rVV10", "program": "our DFT code", "energy_above_hull_meV_per_atom": 2, "magnetic_order": "antiferromagnetic", "kind_of_order_is_decided_in_this_method": false}, "notes_on_the_results": {"notes": ["Part of Y 4d lies far down, among the s bands, which pull its lower mark down to −15.8 eV, and can pull its centre too, which comes out at −5.68 eV, so neither is given as a value.", "Part of Nb 4d lies far down, among the s bands, which pull its lower mark down to −8.2 eV, so that isn't given as a value.", "The remaining notes are on the crystal's structure and ground state.", "The magnetic order is undecided, since the lowest states are too close to rank with confidence. Each spin is spread over several atoms or lies between them. The spin density's absolute value adds up to 1.15 μB per formula unit, and the moments within atomic spheres, without their signs, to 0.62. The state that counts as parallel spins has a net moment of 1.00 μB per formula unit.", "The gap depends on the order: in r²SCAN+rVV10 and on the same k-points, another state, with a net moment of 1.0 μB per formula unit, has a gap that is 0.05 eV narrower.", "In r²SCAN+rVV10, a gap as narrow as this crystal's is often half the real one, or less."]}, "run_times": {"this_property": ["Our DFT code, r²SCAN+rVV10 single point with density of states (50 atoms, 4×4×4 k-mesh, 8×8×8 k-mesh for the density of states, spin-polarised): 10 min on 16 vCPUs (Intel Xeon)."]}}